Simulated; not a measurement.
{"formula": "V12GaAs3", "space_group": "Pmmm", "property": "orbital make-up of the electronic states", "method": {"name": "r²SCAN, with Löwdin's projections of the states", "program": "our DFT code", "known_error": "In our tests on 61 crystals, our DFT code and VASP agreed within 0.05 eV on a centre and 1 point on a share nine times in ten, but another choice of orbitals often changes a share by 10 to 60% of itself, and typically moves a centre by 0.1 eV, or by 0.3 for an early metal's d and 0.7 for a metal's p."}, "notes": ["Our DFT code projects the states on free atoms' orbitals, made orthogonal by Löwdin's method, and our own script averages over energy, so counts and shares are approximate.", "A shell's centre is the mean energy of the middle 80% of its filled states, over all its element's atoms, and its marks are the means around their 10% and 90% points. Its count includes its share of the bonds, so a formally empty shell has one too.", "Energies are from the Fermi level, and states are counted down to −17 eV. A shell may have gaps between its marks, so its centre is a mean and needn't be a level. Weight in a distant band can pull a mark far out, and the centre too.", "Densities of states are of both spins, and are converged to about 5%, except beside narrow peaks and in dips. Those at the Fermi level are averaged over about 0.1 eV, so beside a steep edge they take in its tail.", "The rest of the states lies in shells that aren't named, such as most elements' outer s, or in no orbital, as between the atoms. Most metals' empty p shells aren't projected on, so their neighbours' counts and shares take in part of that weight."], "values": {"filled_shells": {"V 3d": {"electrons_per_atom": 4.1, "centre_eV": -1.48, "lower_mark_eV": -4.1, "upper_mark_eV": -0.2}, "Ga 4s": {"electrons_per_atom": 1.2, "centre_eV": -7.3, "lower_mark_eV": -8.0, "upper_mark_eV": -4.7}, "Ga 4p": {"electrons_per_atom": 2.8, "centre_eV": -2.66, "lower_mark_eV": -4.9, "upper_mark_eV": -0.8}, "As 4s": {"electrons_per_atom": 1.5, "centre_eV": -12.48, "lower_mark_eV": -12.9, "upper_mark_eV": -10.3}, "As 4p": {"electrons_per_atom": 3.8, "centre_eV": -4.83, "lower_mark_eV": -6.1, "upper_mark_eV": -2.5}}, "states_at_the_fermi_level_per_eV_per_atom": 1.01, "mean_states_per_eV_per_atom_in_ranges_from_the_fermi_level": {"−1.5 to 0 eV": 1.19, "−0.3 to 0 eV": 1.53, "0 to 0.3 eV": 0.48, "0 to 1.5 eV": 0.57}, "shares_at_the_fermi_level_percent": {"V 3d": 90, "Ga 4p": 1, "As 4p": 1, "the rest": 7}, "states_at_the_fermi_level_per_eV_per_atom_of_its_element": {"V 3d": 1.21, "Ga 4s": 0.014, "Ga 4p": 0.23, "As 4s": 0.008, "As 4p": 0.066}}, "structure": {"cell": {"a": 4.721, "b": 4.722, "c": 9.432}, "sites": [["V", "2i", 0.2481, 0, 0], ["V", "2j", 0.2483, 0, 0.5], ["V", "2r", 0, 0.5, 0.1261], ["V", "2r", 0, 0.5, 0.3739], ["V", "4v", 0.5, 0.2473, 0.2523], ["Ga", "1f", 0.5, 0.5, 0], ["As", "1h", 0.5, 0.5, 0.5], ["As", "2q", 0, 0, 0.2498]], "relaxed_in": "r²SCAN", "starting_structure": "a guess, made by putting other elements into another crystal's structure, and relaxing or resizing it with learned potentials"}, "ground_state": {"method": "r²SCAN", "program": "our DFT code", "energy_above_hull_meV_per_atom": 13, "magnetic_order": "none"}, "notes_on_the_results": {"notes": ["Within 1.5 eV of the Fermi level the density of states, per eV and atom and averaged over about 0.1 eV, is highest (1.54) at −0.15 eV. It stays above half of that from −2.28 to +0.08 eV, which reaches beyond those 1.5 eV. Within 1.5 eV of the Fermi level it is lowest (0.32) at +0.25 eV."]}, "run_times": {"this_property": ["Our DFT code, r²SCAN single point with density of states (16 atoms, 256 k-points, 1,372-point k-mesh for the density of states): 28 s on 16 vCPUs (AMD EPYC)."]}}